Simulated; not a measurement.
{"formula": "LiBa2AlO4", "space_group": "P2_1/m", "property": "band gap", "method": {"name": "HSE06, without phonons or spin–orbit coupling, but for the values that name the coupling", "program": "dft", "known_error": "In our tests on crystals other than halides to which it gave 4 to 6 eV, HSE06 missed 14 measured band gaps by 0.4 eV on average, nearly always too narrow, and 28 edges of absorption by as much, either way."}, "notes": ["Coordinates of k are in the reciprocal axes of the conventional cell."], "structure": {"cell": {"a": 6.193, "b": 5.782, "c": 7.284, "beta": 110.59}, "sites": [["Li", "2e", 0.152, 0.25, 0.3677], ["Ba", "2e", 0.6896, 0.25, 0.4133], ["Ba", "2e", 0.7691, 0.25, 0.9444], ["Al", "2e", 0.2066, 0.25, 0.7887], ["O", "2e", 0.3753, 0.25, 0.0416], ["O", "2e", 0.3752, 0.25, 0.6299], ["O", "4f", 0.0201, 0.0085, 0.732]], "relaxed_in": "r²SCAN", "starting_structure": "a guess, made by putting other elements into another crystal's structure, and relaxing or resizing it with learned potentials"}, "values": {"band_gap_eV": 5.2, "gap_type": "indirect", "valence_top_at": "Γ", "conduction_bottom_at": "zone-boundary point k = (0.5, 0, 0)", "least_direct_gap_eV": 5.31, "least_direct_gap_at": "zone-boundary point k = (0.5, 0, 0)", "band_gap_with_spin_orbit_eV": 5.2}, "ground_state": {"method": "r²SCAN", "program": "dft", "energy_above_hull_meV_per_atom": 0, "band_gap_eV": 4.23, "magnetic_order": "none"}, "notes_on_the_results": {"notes": ["Spin–orbit coupling doesn't change the gap in r²SCAN on this structure, and so is taken not to change HSE06's."]}, "run_times": {"this_property": ["HSE06 single point with band energies (16 atoms, 24 k-points, bands at 4 k-points): 11 s on 16 vCPUs (AMD EPYC).", "r²SCAN+SOC single point with band energies (16 atoms, 36 k-points, with a search for the band edges over many further k-points): 11 s on 16 vCPUs (AMD EPYC).", "Together these used 5.9 vCPU-minutes.", "Of these, the runs added for a study of the band edges with spin–orbit coupling (methods run: r²SCAN+SOC) used 2.9 vCPU-minutes.", "A calculation may also rest on runs that weren't added for it."]}}